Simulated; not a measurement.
{"material": "P31c Ge₃N₄(10-10) on Fm-3m GeTe(110)", "family": "junctions of semiconductors and insulators", "design": {"substrate": "GeTe Fm-3m", "film": "Ge3N4", "fit": 1}, "method": "One abrupt interface between two stoichiometric slabs in vacuum, at 0 K, with the film strained to the substrate. Indices are on the axes of each space group's standard setting. Each crystal was relaxed beforehand in r²SCAN+rVV10 in VASP. The learned potential PET-MAD ranked its faces and endings, and with D3 chose the arrangement, and but for magnetic metals and some other magnets set the film's thinning and inner displacements and each slab's far face, which DFT holds as they are. r²SCAN+rVV10 in our DFT code (PAW, 480 eV, dipole correction) relaxed up to 6 Å on each side of the interface, and the same atoms of each slab alone, for up to three pairs of endings. The values are those of the pair with the highest work of separation less the cost of its two cuts, which is the potential's less what the bare slabs gain in DFT. Band edges are those of the unstrained bulk crystals in HSE06, plus any spin–orbit shift from r²SCAN in VASP, lined up by the atoms' potentials in each slab's middle, and followed to the interface along any field there.", "check_against_measurements": {"summary": "The valence offsets were compared with published measurements on 103 pairs, whatever face was measured, and the conduction offsets on 40, many of them derived from measured gaps. They were 0.91 and 0.93 eV off (root mean square). Half of the valence offsets were within 0.38 eV, but 19 missed by over 1 eV, and the worst by 3.9 eV. Sorted afterwards, those with a face that is said to be made neutral by a partly filled plane, or with a warning of a field, did no better than predicting no change, and those with a gap of over 6 eV were about 1.2 eV off. The work and the dipole are unchecked. About a fifth of the library was added after this comparison: most of its magnets, ordered alloys and semimetals, every crystal of over 24 atoms, and those with Pr, Nd or a noble gas.", "properties": {"valence offset": {"bar": "missed, with a mean error in a change of 0.92 eV, against a bar of 0.35 and 1.76 for predicting no change", "least_change_taken_as_resolved": "0.95 eV"}, "conduction offset": {"bar": "missed, with a mean error in a change of 0.70 eV, against a bar of 0.35 and 1.42 for predicting no change", "least_change_taken_as_resolved": "0.95 eV"}}}, "known_limit": "Our DFT code often warns that a k-mesh, which is shifted off Γ, lacks the crystal's symmetry. For 107 bulk crystals with that warning, the HSE06 gaps were within 0.1 eV of VASP's. Its effect on the slabs is untested.", "warnings": ["Spin–orbit coupling may close or invert GeTe's gap, which these edges don't allow for, so they may be out by a few tenths of an eV.", "Only those faces of Ge₃N₄ that have small cells were tried, so it may have one of lower energy.", "Nothing tests how far the two crystals would react in time, or whether this interface could be grown. Other faces, endings or oxygen contents can give very different values."], "caution": "Some of these results are doubtful; see the notes after them.", "substrate": {"formula": "GeTe", "space_group": "Fm-3m", "lattice_lengths_A": [5.945, 5.945, 5.945], "face": "(110)", "cells_in_the_ending": 1, "outer_planes_before_relaxing": "GeTe, GeTe at 2.1 Å", "on_the_relaxed_bare_face": "each element's outermost atom lies at a depth of 0.0 Å for Te and 0.3 Å for Ge", "hse06_gap_eV": 0.28, "r2scan_rvv10_gap_without_spin_orbit_coupling_eV": 0.12, "spin_orbit_coupling_included": true, "bare_ionisation_energy_eV": 4.58, "bare_electron_affinity_eV": 4.3}, "film": {"formula": "Ge3N4", "space_group": "P31c", "lattice_lengths_A": [8.207, 8.207, 5.936], "face": "(10-10)", "cells_in_the_ending": 1, "outer_planes_before_relaxing": "Ge, GeN at 0.7 Å, N₄ at 1.3 Å, Ge at 1.8 Å (the cut goes through a plane of Ge₂, and leaves it partly filled, with Ge)", "on_the_relaxed_bare_face": "each element's outermost atom lies at a depth of 0.0 Å for Ge and 0.2 Å for N", "note": "The lattice lengths are the unstrained crystal's, and the bare levels the strained film's.", "hse06_gap_eV": 3.82, "r2scan_rvv10_gap_without_spin_orbit_coupling_eV": 2.77, "spin_orbit_coupling_included": true, "bare_ionisation_energy_eV": 6.68, "bare_electron_affinity_eV": 2.86}, "fit": "1 cell of Ge₃N₄(10-10) on 2 of GeTe(110), with [0001] along [001], in 50.0 Å² and 128 atoms; the film is strained by +2.4% and +0.1% in the plane and −0.9% along its normal", "values": {"valence_offset_eV": -1.81, "conduction_offset_eV": 1.73, "work_of_separation_J_per_m2": 1.65, "shortest_distance_across_A": 1.83, "interface_dipole_eV": 0.28, "alignment": "straddling (type I), with the lower conduction edge in GeTe and the higher valence edge in GeTe"}, "standard_errors": {}, "definitions": {"valence_offset_eV": "The film's valence edge less the substrate's.", "conduction_offset_eV": "The film's conduction edge less the substrate's.", "work_of_separation_J_per_m2": "The energy to part the interface into two relaxed slabs, with the film still strained.", "shortest_distance_across_A": "The shortest distance between an atom of the substrate and one of the film.", "interface_dipole_eV": "How far joining raises the film's levels against the substrate's, from where a common vacuum level puts them."}, "search": ["the learned potential PET-MAD, with D3's dispersion, relaxed 32 placings, and has a work of separation of 1.69 J/m² for this one", "GeTe ends, before relaxing and in one cell of its face, in GeTe, GeTe at 2.1 Å", "Ge₃N₄ ends, before relaxing and in one cell of its face, in Ge, GeN at 0.7 Å, N₄ at 1.3 Å, Ge at 1.8 Å (the cut goes through a plane of Ge₂, and leaves it partly filled, with Ge)"], "other_endings": [], "bonding": "shortest distance across 1.83 Å (N–Ge, the film's atom first); contacts within 1.17 times their covalent radii and 0.7 Å of both atoms' shortest: N–Ge 4.0 per nm² at 1.83–1.90 Å, Ge–Te 2.0 per nm² at 2.56 Å, Ge–Ge 2.0 per nm² at 2.57 Å", "structure": {"cell_A": [[0.0, 5.945, 0.0], [-8.407, 0.0, 0.0], [0.0, 0.0, 57.6]], "symbols": "Ge Te Ge Te Ge Te Ge Te Ge Te Ge Te Ge Te Ge Te Ge Te Ge Te Ge Te Ge Te Ge Te Ge Te Ge Te Ge Te Ge Te Ge Te Ge Te Ge Te Ge Te Ge Te Ge Ge N N N N N Ge Ge Ge Ge N N N N N N Ge Ge Ge Ge N N N N N Ge Ge Ge Ge N N N N N Ge Ge Ge Ge N N N N N N Ge Ge Ge Ge N N N N N Ge Ge Ge Ge N N N N N Ge Ge Ge Ge N N N N N N Ge Ge Ge Ge N N N N N Ge Ge", "substrate_atoms": 44, "positions_from_the_learned_potential_A": [[-4.2, 0.17, 7.3], [-4.2, 2.89, 7.01], [-2.1, 3.04, 8.9], [-2.1, 5.88, 9.14], [-4.2, 0.19, 11.42], [-4.2, 2.92, 11.34], [-2.1, 2.97, 13.38], [-2.1, 0.0, 13.38], [-4.2, 0.0, 15.48], [-4.2, 2.97, 15.48], [-2.1, 2.97, 17.58], [-2.1, 0.0, 17.58], [-4.2, 0.0, 19.68], [-4.2, 2.97, 19.68], [-2.1, 2.97, 21.78], [-2.1, 0.0, 21.78], [-4.2, 0.11, 24.04], [-4.17, 2.94, 23.81], [-2.26, 3.28, 26.17], [-2.14, 0.06, 25.99], [-4.73, 0.55, 28.14], [-4.28, 3.23, 28.1], [-8.4, 0.17, 7.3], [-8.4, 2.89, 7.01], [-6.3, 3.04, 8.9], [-6.3, 5.88, 9.14], [-8.41, 0.19, 11.42], [-0.0, 2.92, 11.34], [-6.31, 2.97, 13.38], [-6.31, 0.0, 13.38], [0.0, 0.0, 15.48], [0.0, 2.97, 15.48], [-6.31, 2.97, 17.58], [-6.31, 0.0, 17.58], [0.0, 0.0, 19.68], [0.0, 2.97, 19.68], [-6.31, 2.97, 21.78], [-6.31, 0.0, 21.78], [-0.16, 0.18, 24.01], [-8.4, 2.95, 23.8], [-6.3, 3.24, 26.14], [-6.35, 0.05, 25.9], [-2.84, 0.45, 30.17], [-8.35, 2.68, 27.96], [-7.6, 0.69, 50.59], [-5.9, 3.51, 49.89], [-7.32, 2.48, 50.45], [-6.67, 5.27, 49.99], [-4.28, 3.06, 50.26], [-0.93, 0.87, 50.06], [-1.63, 3.9, 49.66], [-0.49, 2.59, 49.4], [-1.43, 5.52, 48.83], [-6.72, 5.44, 48.07], [-3.33, 3.58, 48.85], [-3.13, 5.38, 48.14], [-5.89, 3.83, 47.96], [-0.03, 2.45, 47.62], [-0.06, 5.49, 47.59], [-5.78, 0.96, 47.6], [-3.02, 2.32, 47.47], [-3.98, 0.74, 47.15], [-6.7, 2.47, 47.05], [-1.46, 2.49, 46.49], [-0.4, 5.48, 45.82], [-1.42, 0.98, 45.44], [-1.34, 3.97, 45.41], [-4.26, 0.38, 45.32], [-6.63, 2.35, 45.23], [-7.2, 5.34, 44.91], [-5.95, 0.73, 44.64], [-2.8, 0.73, 44.23], [-7.01, 3.71, 44.04], [-1.74, 3.7, 43.63], [-2.99, 2.36, 43.36], [-2.43, 5.32, 43.04], [-0.05, 3.35, 42.95], [-5.55, 1.0, 42.86], [-5.62, 3.96, 42.84], [-4.58, 2.51, 42.42], [-5.67, 5.47, 41.78], [-2.48, 5.48, 41.21], [-8.21, 3.75, 41.17], [-7.32, 5.36, 40.94], [-1.57, 3.98, 40.63], [-4.23, 2.49, 40.62], [-4.23, 5.47, 40.61], [-1.57, 1.0, 40.6], [-7.33, 2.39, 40.29], [-8.21, 0.77, 40.06], [-2.48, 2.5, 40.02], [-5.67, 2.5, 39.45], [-4.58, 5.48, 38.81], [-5.62, 0.98, 38.39], [-5.54, 3.97, 38.37], [-0.05, 0.38, 38.28], [-2.43, 2.35, 38.19], [-2.99, 5.34, 37.87], [-1.74, 0.73, 37.6], [-7.01, 0.73, 37.19], [-2.8, 3.71, 37.0], [-5.95, 3.7, 36.59], [-7.19, 2.36, 36.32], [-6.64, 5.32, 36.0], [-4.26, 3.35, 35.91], [-1.34, 1.0, 35.82], [-1.42, 3.96, 35.8], [-0.38, 2.51, 35.38], [-1.45, 5.47, 34.75], [-6.67, 5.47, 34.18], [-4.01, 3.77, 34.13], [-3.1, 5.37, 33.87], [-5.77, 3.97, 33.57], [-0.03, 2.47, 33.59], [-0.01, 5.48, 33.61], [-5.74, 1.02, 33.65], [-3.11, 2.44, 33.21], [-4.0, 0.81, 33.04], [-6.68, 2.46, 33.0], [-1.44, 2.5, 32.37], [-0.36, 5.5, 31.82], [-1.52, 0.91, 31.43], [-0.99, 3.85, 31.2], [-4.32, 0.45, 31.25], [-6.73, 2.26, 31.15], [-7.24, 5.3, 30.79], [-6.0, 0.68, 30.38], [-7.74, 3.56, 30.29]], "relaxed_positions_A": [[-4.2, 0.17, 7.3], [-4.2, 2.89, 7.01], [-2.1, 3.04, 8.9], [-2.1, 5.88, 9.14], [-4.2, 0.19, 11.42], [-4.2, 2.92, 11.34], [-2.1, 2.97, 13.38], [-2.1, 0.0, 13.38], [-4.2, 0.0, 15.48], [-4.2, 2.97, 15.48], [-2.1, 2.97, 17.58], [-2.1, 0.0, 17.58], [-4.2, 0.0, 19.68], [-4.2, 2.97, 19.68], [-2.1, 2.97, 21.78], [-2.1, 0.0, 21.78], [-4.23, 0.11, 24.09], [-4.18, 2.99, 23.82], [-2.31, 3.28, 26.15], [-2.15, 0.09, 26.01], [-4.73, 0.57, 28.13], [-4.27, 3.26, 28.13], [-8.4, 0.17, 7.3], [-8.4, 2.89, 7.01], [-6.3, 3.04, 8.9], [-6.3, 5.88, 9.14], [-8.41, 0.19, 11.42], [-0.0, 2.92, 11.34], [-6.31, 2.97, 13.38], [-6.31, 0.0, 13.38], [0.0, 0.0, 15.48], [0.0, 2.97, 15.48], [-6.31, 2.97, 17.58], [-6.31, 0.0, 17.58], [0.0, 0.0, 19.68], [0.0, 2.97, 19.68], [-6.31, 2.97, 21.78], [-6.31, 0.0, 21.78], [-0.21, 0.17, 23.96], [-8.41, 2.96, 23.81], [-6.32, 3.23, 26.19], [-6.37, 0.11, 25.95], [-2.8, 0.31, 30.16], [-8.39, 2.72, 27.96], [-7.58, 0.68, 50.58], [-5.88, 3.51, 49.89], [-7.3, 2.47, 50.44], [-6.65, 5.26, 49.98], [-4.26, 3.05, 50.26], [-0.91, 0.86, 50.06], [-1.61, 3.9, 49.66], [-0.47, 2.58, 49.4], [-1.41, 5.51, 48.83], [-6.7, 5.44, 48.07], [-3.31, 3.58, 48.85], [-3.11, 5.37, 48.13], [-5.87, 3.82, 47.96], [-0.01, 2.44, 47.62], [-0.04, 5.48, 47.59], [-5.76, 0.95, 47.6], [-3.0, 2.31, 47.47], [-3.96, 0.73, 47.14], [-6.68, 2.46, 47.05], [-1.44, 2.48, 46.49], [-0.38, 5.47, 45.81], [-1.4, 0.98, 45.43], [-1.32, 3.96, 45.41], [-4.24, 0.37, 45.32], [-6.61, 2.34, 45.23], [-7.18, 5.33, 44.91], [-5.93, 0.72, 44.64], [-2.78, 0.73, 44.23], [-6.99, 3.7, 44.04], [-1.72, 3.7, 43.63], [-2.97, 2.36, 43.36], [-2.41, 5.31, 43.04], [-0.03, 3.35, 42.95], [-5.53, 0.99, 42.86], [-5.6, 3.95, 42.84], [-4.56, 2.5, 42.42], [-5.65, 5.46, 41.78], [-2.47, 5.47, 41.21], [-8.2, 3.74, 41.17], [-7.3, 5.35, 40.94], [-1.55, 3.97, 40.63], [-4.21, 2.49, 40.61], [-4.21, 5.46, 40.61], [-1.55, 0.99, 40.6], [-7.31, 2.38, 40.29], [-8.19, 0.77, 40.05], [-2.46, 2.5, 40.02], [-5.65, 2.49, 39.45], [-4.56, 5.47, 38.81], [-5.6, 0.98, 38.39], [-5.52, 3.96, 38.37], [-0.03, 0.37, 38.27], [-2.41, 2.34, 38.18], [-2.97, 5.33, 37.87], [-1.72, 0.72, 37.6], [-6.99, 0.73, 37.19], [-2.78, 3.7, 37.0], [-5.93, 3.7, 36.58], [-7.18, 2.36, 36.31], [-6.62, 5.31, 36.0], [-4.24, 3.35, 35.91], [-1.32, 0.99, 35.81], [-1.4, 3.95, 35.79], [-0.36, 2.5, 35.37], [-1.43, 5.47, 34.74], [-6.64, 5.46, 34.17], [-3.99, 3.75, 34.12], [-3.08, 5.36, 33.86], [-5.75, 3.96, 33.56], [-0.01, 2.48, 33.57], [0.02, 5.49, 33.6], [-5.72, 1.01, 33.63], [-3.09, 2.43, 33.19], [-3.98, 0.8, 33.02], [-6.66, 2.45, 32.99], [-1.43, 2.49, 32.35], [-0.33, 5.5, 31.81], [-1.49, 0.89, 31.41], [-0.97, 3.85, 31.19], [-4.28, 0.44, 31.24], [-6.72, 2.23, 31.14], [-7.2, 5.27, 30.8], [-5.96, 0.66, 30.38], [-7.71, 3.54, 30.28]], "largest_force_eV_per_A": 0.028}, "notes_on_the_results": {"warnings": ["Alone, the slab of Ge₃N₄ has states deep in its gap, as a face that isn't fully reconstructed does. Its bare levels, the dipole and the work may therefore be far from a real surface's, and so may the line-up where the crystals hardly bond.", "The joined cell has next to no gap in r²SCAN, so the offsets depend on how the states there are filled.", "The joined cell has rearranged, moving an atom of Ge in GeTe by 3.5 Å, and another search could end elsewhere.", "The crystals have begun to react or mix, and the values include that. These atoms have lost at least half of their shortest bonds to their own crystal, and are bonded to the other: 1 Ge of GeTe (from Te to N) and 1 Te of GeTe (from Ge to Ge)."]}, "run_times": ["structure search with the learned potential PET-MAD and D3 (128 atoms): 347 s on 16 vCPUs (AMD EPYC).", "r²SCAN+rVV10 potentials and edges of a bulk crystal in our DFT code, 2 runs (2 to 28 atoms): 3 to 26 s each on 16 vCPUs (AMD EPYC).", "HSE06 band edges of a bulk crystal in our DFT code (2 atoms): 5 s on 16 vCPUs (AMD EPYC).", "HSE06 band edges of a bulk crystal in our DFT code (28 atoms): 16 s on 60 vCPUs (AMD EPYC).", "r²SCAN+rVV10 relaxation of a slab in our DFT code, 3 runs (44 to 128 atoms): 55 to 382 s each on 16 vCPUs (AMD EPYC, Intel Xeon).", "r²SCAN+rVV10 single point of a slab in our DFT code, 3 runs (44 to 128 atoms): 79 to 329 s each on 16 vCPUs (Intel Xeon)."]}